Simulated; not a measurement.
{"material": "Fd-3m HfW₂(100) on Cmc2₁ SrBi₂Ta₂O₉(100)", "family": "metals on semiconductors and insulators", "design": {"substrate": "SrBi2Ta2O9", "film": "HfW2", "fit": 1}, "method": "One abrupt interface between two stoichiometric slabs in vacuum, at 0 K, with the film strained to the substrate. Indices are on the axes of each space group's standard setting. Each crystal was relaxed beforehand in r²SCAN+rVV10 in VASP. The learned potential PET-MAD ranked its faces and endings, and with D3 chose the arrangement, and but for magnetic metals and some other magnets set the film's thinning and inner displacements and each slab's far face, which DFT holds as they are. r²SCAN+rVV10 in our DFT code (PAW, 480 eV, dipole correction) relaxed up to 6 Å on each side of the interface, and the same atoms of each slab alone, for up to three pairs of endings. The values are those of the pair with the highest work of separation less the cost of its two cuts, which is the potential's less what the bare slabs gain in DFT. Band edges are those of the unstrained bulk crystals in HSE06, plus any spin–orbit shift from r²SCAN in VASP, lined up by the atoms' potentials in each slab's middle, and followed to the interface along any field there.", "check_against_measurements": {"summary": "The barriers were compared with published measurements on 249 pairs, whatever face was measured and with a pair's two barriers related by its measured gap, and were 0.45 eV off for electrons and 0.53 for holes (root mean square), with the largest misses on wide gaps. Their differences between two substrates under one metal beat predicting none, though for electrons only narrowly without the gaps of over 5 eV, but those between two metals on one substrate didn't: they were 0.44 eV off against 0.38, though 70% of those measured at 0.2 eV or more had the right sign. The works were compared with those of 62 pairs, mostly from liquid drops on ceramics or glass and then raised by 28% (the median by which the solid metals' calculated surface energies exceed their liquids' measured surface tensions), and were 0.76 J/m² too high on average, most of all on nitrides, SiC and diamond, and their differences were worse than predicting none (1.04 against 0.54 J/m²). The dipole is unchecked. Where two metals' barriers were calculated to differ by 0.65 eV or more, the measured difference was typically a third of that, so a ranking of metals is the calculation's, and may not hold in real contacts. The 25 electron barriers that were calculated at 0.6 eV or less, with 1.5 eV or more for holes, were 0.5 eV too low on average. About a fifth of the library was added after this comparison: most of its magnets, ordered alloys and semimetals, every crystal of over 24 atoms, and those with Pr, Nd or a noble gas. Eleven electron barriers with those metals, seven of them Cr's, were then 0.77 eV off, or 0.43 without Cr on BN, which was 2.2 eV too low. Three more were stopped unfinished.", "properties": {"electron barrier": {"bar": "missed, with an error in a change of substrate of 0.63 eV, against a bar of 0.40 and 1.31 for predicting no change", "least_change_taken_as_resolved": "0.65 eV"}, "hole barrier": {"bar": "missed, with an error in a change of substrate of 0.80 eV, against a bar of 0.40 and 1.71 for predicting no change", "least_change_taken_as_resolved": "0.8 eV"}}, "failed": {"a barrier's change between two metals on one substrate": "an error of 0.44 eV, against a bar of 0.40 and 0.38 for predicting no change", "work of separation": "an error in a change of 1.04 J/m², against a bar of 0.45 and 0.54 for predicting no change"}}, "known_limit": "Against measurements of liquid metals on crystals with a gap, this method's works of separation did worse than predicting no change. They are those of ideal, clean faces, and can be many times the measured ones, above all on diamond, SiC and nitrides. Our DFT code often warns that a k-mesh, which is shifted off Γ, lacks the crystal's symmetry. For 107 bulk crystals with that warning, the HSE06 gaps were within 0.1 eV of VASP's. Its effect on the slabs is untested.", "warnings": ["Only those faces of SrBi₂Ta₂O₉ that have small cells were tried, so it may have one of lower energy.", "Nothing tests how far the two crystals would react in time, or whether this interface could be grown. Other faces, endings or oxygen contents can give very different values."], "caution": "Some of these results are doubtful; see the notes after them.", "substrate": {"formula": "SrBi2Ta2O9", "space_group": "Cmc2_1", "lattice_lengths_A": [24.755, 5.533, 5.518], "face": "(100)", "cells_in_the_ending": 1, "outer_planes_before_relaxing": "O₂, Bi₂ at 1.3 Å, O₂ at 2.3 Å (the cut goes through a plane of O₄, and leaves it partly filled, with O₂)", "on_the_relaxed_bare_face": "each element's outermost atom lies at a depth of 0.0 Å for O, 1.1 Å for Bi, 4.2 Å for Ta and 6.3 Å for Sr", "hse06_gap_eV": 3.74, "r2scan_rvv10_gap_without_spin_orbit_coupling_eV": 2.9, "spin_orbit_coupling_included": true, "bare_ionisation_energy_eV": 8.6, "bare_electron_affinity_eV": 4.87}, "film": {"formula": "HfW2", "space_group": "Fd-3m", "lattice_lengths_A": [7.558, 7.558, 7.558], "face": "(100)", "cells_in_the_ending": 1, "outer_planes_before_relaxing": "Hf, W₂ at 0.9 Å, Hf at 1.9 Å, W₂ at 2.8 Å", "on_the_relaxed_bare_face": "each element's outermost atom lies at a depth of 0.0 Å for Hf and 0.8 Å for W", "note": "The lattice lengths are the unstrained crystal's, and the bare levels the strained film's.", "bare_work_function_eV": 3.75}, "fit": "1 cell of HfW₂(100) on 1 of SrBi₂Ta₂O₉(100), with [01-1] along [001], in 30.5 Å² and 77 atoms; the film is strained by +3.5% and +3.2% in the plane and −2.9% along its normal", "values": {"electron_barrier_eV": 0.72, "hole_barrier_eV": 3.02, "work_of_separation_J_per_m2": 4.91, "shortest_distance_across_A": 1.99, "interface_dipole_eV": -1.84}, "standard_errors": {}, "definitions": {"electron_barrier_eV": "The substrate's conduction edge less the Fermi level.", "hole_barrier_eV": "The Fermi level less the substrate's valence edge.", "work_of_separation_J_per_m2": "The energy to part the interface into two relaxed slabs, with the film still strained.", "shortest_distance_across_A": "The shortest distance between an atom of the substrate and one of the film.", "interface_dipole_eV": "How far joining raises the film's levels against the substrate's, from where a common vacuum level puts them."}, "search": ["the learned potential PET-MAD, with D3's dispersion, relaxed 32 placings of 2 pairs of endings, and has a work of separation of 4.66 J/m² for this one", "SrBi₂Ta₂O₉ ends, before relaxing and in one cell of its face, in O₂, Bi₂ at 1.3 Å, O₂ at 2.3 Å (the cut goes through a plane of O₄, and leaves it partly filled, with O₂)", "HfW₂ ends, before relaxing and in one cell of its face, in Hf, W₂ at 0.9 Å, Hf at 1.9 Å, W₂ at 2.8 Å"], "other_endings": [], "bonding": "shortest distance across 1.99 Å (Hf–O, the film's atom first); contacts within 1.17 times their covalent radii and 0.7 Å of both atoms' shortest: Hf–O 16.4 per nm² at 1.99–2.12 Å, W–O 9.8 per nm² at 2.03–2.24 Å", "structure": {"cell_A": [[5.518, 0.0, 0.0], [0.0, 5.533, 0.0], [0.0, 0.0, 50.4]], "symbols": "O O Bi Bi O O Ta Ta O O O O Sr Sr O O O O O O Ta Ta O O Bi Bi O O O O Bi Bi O O Ta Ta O O O O Sr Sr O O O O Ta Ta O O O O Bi Bi O O W W Hf W W Hf W W Hf W W Hf W W Hf W W Hf W W Hf", "substrate_atoms": 56, "positions_from_the_learned_potential_A": [[1.39, 0.34, 6.79], [4.15, 5.21, 6.79], [5.3, 0.95, 7.9], [2.54, 4.6, 7.89], [2.87, 0.78, 9.2], [0.11, 4.76, 9.2], [2.83, 1.35, 11.0], [0.07, 4.18, 11.0], [4.29, 2.71, 10.94], [1.53, 2.82, 10.95], [1.44, 0.04, 11.46], [4.2, 5.49, 11.46], [2.79, 4.14, 13.08], [0.03, 1.39, 13.08], [0.13, 3.92, 13.08], [2.89, 1.61, 13.08], [4.17, 5.45, 14.79], [1.41, 0.08, 14.79], [1.6, 2.88, 15.18], [4.36, 2.65, 15.18], [0.07, 4.16, 15.18], [2.83, 1.37, 15.18], [0.15, 4.5, 17.03], [2.91, 1.03, 17.03], [2.55, 4.32, 18.02], [5.3, 1.22, 18.02], [1.3, 2.82, 19.23], [4.06, 2.71, 19.23], [4.06, 5.48, 19.3], [1.3, 0.05, 19.3], [5.3, 3.98, 20.51], [2.55, 1.55, 20.51], [2.91, 3.8, 21.5], [0.15, 1.73, 21.5], [2.83, 4.14, 23.35], [0.07, 1.39, 23.35], [4.36, 5.42, 23.35], [1.6, 0.12, 23.35], [1.41, 2.85, 23.74], [4.17, 2.68, 23.74], [2.79, 1.37, 25.45], [0.03, 4.16, 25.45], [0.13, 1.16, 25.45], [2.89, 4.38, 25.45], [4.23, 2.74, 27.17], [1.43, 2.79, 27.17], [0.08, 1.39, 27.57], [2.84, 4.11, 27.51], [1.5, 0.04, 27.5], [4.25, 0.0, 27.49], [0.09, 1.6, 29.53], [2.87, 3.89, 29.35], [2.85, 0.34, 30.5], [0.09, 4.45, 30.1], [4.03, 2.75, 32.02], [1.68, 2.75, 32.02], [4.13, 1.88, 43.61], [1.58, 1.88, 43.61], [2.86, 4.65, 42.8], [0.09, 3.26, 41.98], [0.1, 0.49, 41.97], [2.85, 1.88, 41.04], [1.47, 4.64, 40.13], [4.23, 4.64, 40.13], [0.09, 1.88, 39.21], [2.85, 0.49, 38.27], [2.85, 3.26, 38.27], [0.09, 4.64, 37.35], [4.22, 1.88, 36.43], [1.48, 1.87, 36.43], [2.85, 4.64, 35.49], [0.09, 3.28, 34.72], [0.09, 0.51, 34.58], [2.86, 1.89, 33.61], [1.51, 4.61, 32.79], [4.21, 4.61, 32.79], [0.09, 1.64, 31.68]], "relaxed_positions_A": [[1.39, 0.34, 6.79], [4.15, 5.21, 6.79], [5.3, 0.95, 7.9], [2.54, 4.6, 7.89], [2.87, 0.78, 9.2], [0.11, 4.76, 9.2], [2.83, 1.35, 11.0], [0.07, 4.18, 11.0], [4.29, 2.71, 10.94], [1.53, 2.82, 10.95], [1.44, 0.04, 11.46], [4.2, 5.49, 11.46], [2.79, 4.14, 13.08], [0.03, 1.39, 13.08], [0.13, 3.92, 13.08], [2.89, 1.61, 13.08], [4.17, 5.45, 14.79], [1.41, 0.08, 14.79], [1.6, 2.88, 15.18], [4.36, 2.65, 15.18], [0.07, 4.16, 15.18], [2.83, 1.37, 15.18], [0.15, 4.5, 17.03], [2.91, 1.03, 17.03], [2.55, 4.32, 18.02], [5.3, 1.22, 18.02], [1.3, 2.82, 19.23], [4.06, 2.71, 19.23], [4.06, 5.48, 19.3], [1.3, 0.05, 19.3], [5.3, 3.98, 20.51], [2.55, 1.55, 20.51], [2.91, 3.8, 21.5], [0.15, 1.73, 21.5], [2.83, 4.14, 23.35], [0.07, 1.39, 23.35], [4.36, 5.42, 23.35], [1.6, 0.12, 23.35], [1.41, 2.85, 23.74], [4.17, 2.68, 23.74], [2.79, 1.37, 25.45], [0.03, 4.16, 25.45], [0.13, 1.16, 25.45], [2.89, 4.38, 25.45], [4.22, 2.74, 27.17], [1.43, 2.8, 27.18], [0.08, 1.38, 27.57], [2.84, 4.11, 27.52], [1.51, 0.06, 27.5], [4.26, -0.0, 27.49], [0.07, 1.64, 29.53], [2.88, 3.9, 29.36], [2.83, 0.35, 30.55], [0.14, 4.36, 30.22], [3.88, 2.56, 32.08], [1.28, 2.65, 32.78], [4.22, 1.71, 43.66], [1.66, 1.71, 43.65], [2.94, 4.47, 42.85], [0.18, 3.09, 42.02], [0.18, 0.31, 42.02], [2.94, 1.7, 41.09], [1.56, 4.47, 40.18], [4.32, 4.47, 40.17], [0.18, 1.7, 39.25], [2.94, 0.32, 38.32], [2.94, 3.09, 38.32], [0.18, 4.47, 37.4], [4.31, 1.72, 36.48], [1.54, 1.7, 36.49], [2.96, 4.49, 35.57], [0.2, 3.09, 34.69], [0.12, 0.28, 34.63], [2.93, 1.76, 33.75], [1.59, 4.65, 32.85], [4.14, 4.54, 32.82], [0.02, 1.59, 31.61]], "largest_force_eV_per_A": 0.037}, "notes_on_the_results": {"warnings": ["SrBi₂Ta₂O₉'s bare levels, and so the dipole, are those of its partly filled plane, and may be far from a real surface's. So may the line-up, where the crystals hardly bond.", "The joined cell has rearranged, moving an atom of Bi in SrBi₂Ta₂O₉ by 1.3 Å, and another search could end elsewhere.", "The crystals have begun to react or mix, and the values include that. These atoms have lost at least half of their shortest bonds to their own crystal, and are bonded to the other: 2 Bi of SrBi₂Ta₂O₉ (from O to W) and 2 O of SrBi₂Ta₂O₉ (from Bi to Hf)."]}, "run_times": ["structure search with the learned potential PET-MAD and D3 (77 atoms): 288 s on 16 vCPUs (Intel Xeon).", "r²SCAN+rVV10 potentials and edges of a bulk crystal in our DFT code (28 atoms): 16 s on 16 vCPUs (AMD EPYC).", "HSE06 band edges of a bulk crystal in our DFT code (28 atoms): 33 s on 60 vCPUs (AMD EPYC).", "r²SCAN+rVV10 relaxation of a slab in our DFT code, 3 runs (21 to 77 atoms): 101 to 694 s each on 16 vCPUs (Intel Xeon).", "r²SCAN+rVV10 single point of a slab in our DFT code, 3 runs (21 to 77 atoms): 34 to 267 s each on 16 vCPUs (Intel Xeon)."]}